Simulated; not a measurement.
{"formula": "Cm", "space_group": "Fm-3m", "property": "plasma frequency and Fermi velocity", "method": {"name": "r²SCAN", "program": "The DFT code and BoltzTraP2 26.3.1", "known_error": "In our tests on 28 metals, its plasma frequencies missed the measured ones by 13% in the median and were mostly too high, most of all in the magnets Fe and FeSn, at 1.7 and 2.6 times the measured."}, "notes": ["BoltzTraP2 interpolated the bands from 380 irreducible k-points. The sums over the Fermi surface are at 300 K, without spin–orbit coupling, averaged over magnetic domains. The plasma frequency is Drude's, unscreened. All electrons are taken to have one mean free path λ, which isn't calculated. Correlations that make electrons heavier are left out.", "In reality an actinide's 5f bands are much changed by spin–orbit coupling and by correlation, which are left out, so these figures are only a rough guide wherever those bands reach the Fermi level.", "These are the figures of the magnetic order that is given, and can change much with that order.", "The remaining notes are on the crystal's structure and ground state.", "r²SCAN can choose the wrong magnetic order in a metal."], "caution": "The crystal's structure or ground state is in some doubt; see the notes after the results.", "structure": {"cell": {"a": 4.999}, "sites": [["Cm", "4a", 0, 0, 0]], "relaxed_in": "r²SCAN", "starting_structure": "a guess, made by putting other elements into another crystal's structure, with its cell estimated from like compounds, by learned potentials and a fit to DFT's volumes"}, "values": {"plasma_frequency_eV": 3.92, "rms_fermi_velocity_1e5_m_per_s": 4.2, "resistivity_times_mean_free_path_1e-16_ohm_m2": 14.1}, "ground_state": {"method": "r²SCAN", "program": "dft", "energy_above_hull_meV_per_atom": 0, "magnetic_order": "antiferromagnetic"}, "notes_on_the_results": {"notes": ["On their own k-mesh, these sums have 1.04 states per eV and atom at the Fermi level.", "The remaining notes are on the crystal's structure and ground state.", "In its magnetic order, a distortion strains the crystal by up to 0.8%, which is averaged out in the structure that is given."]}, "run_times": {"this_property": ["r²SCAN single point with band energies, 5 runs (4 atoms, 2,048 k-points, spin-polarised): from 29 s (bands at 320 k-points) to 45 s (bands at 380 k-points) on 16 vCPUs (Intel Xeon), summing to 3.1 min.", "BoltzTraP2, band interpolation and Boltzmann transport, 3 runs (4 atoms, 10 bands): from 5 s (66 irreducible k-points) to 6 s (380 irreducible k-points) on 4 vCPUs (Intel Xeon), summing to 17 s.", "Together these used 51 vCPU-minutes."]}}